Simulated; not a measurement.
{"reaction": "MoBr4 + CH3CH(CH3)OH → Mo(CH3CH(CH3)O)Br3 + HBr", "what": "Protolysis in the gas: the CH3CH(CH3)O of CH3CH(CH3)OH takes the place of Br on Mo, and that leaves with its H.", "abbreviations": {"CH3CH(CH3)O": "isopropoxide"}, "about": "One reaction of two uncharged molecules in the gas. The first is a precursor for atomic layer or chemical vapour deposition, a fragment of one or the product of its earlier exchanges, and the other a co-reactant, etchant, by-product or radical that it may meet. Such reactions run where doses overlap, and are only analogues of those on a surface. The reaction was listed by rule, so the same pair may react faster in another way, and its molecules may never have been made. Each is taken as a monomer, though some, such as BH3 and many of Al's, dimerise. Formulas show which atoms are joined, and no multiple bonds.", "method": {"program": "PySCF 2.15.1, in Gaussian basis sets with density fitting. Elements beyond Kr have scalar-relativistic core potentials, and lighter ones no relativity.", "search": "The learned potential OrbMol-v2 searched each molecule's shapes, conformers and spins. It sought the path from random guesses with the bonds half made, and by drawing the free molecules together, and followed each saddle down on both sides. Isomers of one complex are taken to interconvert freely.", "structures": "The lowest few forms of each molecule and the lowest path's saddles were relaxed in ωB97X-D3(BJ), in def2-TZVP with def2-SVP on C and H. So were that path's intermediates, and the reactants' complex and the deepest one where the potential binds them by over 34 kJ/mol, in one whole spin. That functional also gave the harmonic vibrations (by finite differences), the dipoles, the Mayer bond orders and the Hirshfeld charges, whose free atoms are spherical, spin-restricted Hartree–Fock ones.", "energies": "Single points on those structures in def2-TZVPD, with no counterpoise correction. ωB97M-V is the main method, and each molecule has the spin that is lowest in it. Open shells are unrestricted, and so is a singlet saddle, pair's complex or molecule with a partly filled d shell, where ωB97X-D3(BJ) finds that lower. Those states were tested for stability only in that functional, from which the others start. The d⁰ molecules of Cr, Ru and Os were tested too, unless a doubt says otherwise, but are taken as open shells only where all four functionals prefer that by 8 kJ/mol or more, since exact exchange favours it. Other singlet molecules are restricted and untested. r²SCAN has no exact exchange, and usually puts barriers too low. Spin–orbit coupling is left out, but for the levels of free O, OH and halogen atoms, which are from separate first-order PBE0 runs in our DFT code.", "thermal_terms": "Ideal gases at 1 bar, of rigid rotors with unscaled harmonic vibrations, each in one conformer. The entropy of modes under about 100 cm⁻¹ is damped by Grimme's formula. All the methods share these terms.", "rates": "Transition-state theory from the free reactants over each saddle, with Eckart's tunnelling. That is in series with their meeting, as hard spheres 5 Å across, and with the products' parting, by detailed balance with such a meeting (or for a single product, with its falling apart at kT/h). They're forward rates, in the limit of high pressure, with any complex in a steady state. An error of 10 kJ/mol changes one eightfold at 300 °C. The shared entropies' error can be tenfold too, and isn't in the spread."}, "known_errors": ["Against measurements on small molecules, ωB97M-V missed three of our five marks. Its reaction enthalpies are off by 7 kJ/mol on average (8%) in 27 cases with no transition metal, which passed, and by 20 (24%) in 14 with one, which missed. Its 16 rates of abstraction are off threefold on average, which passed. Its 12 other rates are off twentyfold, and their changes between like cases by 106%, which missed. The worst are its only two of transition metals: Ti(NMe2)4 with NH3 is ten million times too slow, for no known reason, and Fe(CO)4 with H2, which changes spin, 20,000 times too fast. Its 20 activation energies are off by 7 kJ/mol (42%), which missed. In that order CCSD(T), which lacks that Ti case, is off by 6%, 16%, elevenfold, eightfold and 21%. Four more cases have no calculated rate. Nearly all the rates are of silanes and germanes, and none is of Mo, W, Ru, Rh or Ir, nor of an exchange between centres, a silylation, an addition to an oxo or a transfer of O.", "In 47 random cases with a rate, most of them small, a separate search from other random starts gave one over ten times higher in 1 (2%), by 300,000 times, and over ten times lower in 2.", "DFT refines only the potential's lowest saddle for a stage, unless that fails. "], "molecules": {"MoBr4": {"spin": "triplet", "other_spins_over_it_kJ_mol": {"singlet, as one determinant that mixes spins (⟨S²⟩ is 1.00 in ωB97M-V), so the pure spin's gap can be twice this": {"ωB97M-V": 33.7, "PW6B95-D3(BJ)": 31.6, "PBE0-D3(BJ)": 34.6, "r²SCAN-D4": 41.5}}, "reacting_bonds": ["Mo–Br 2.36 Å, order 1.17"], "charges_e": ["Mo +0.49"], "dipole_D": 0.0, "symmetry_number": 12}, "CH3CH(CH3)OH": {"spin": "singlet", "reacting_bonds": ["H–O 0.96 Å, order 0.98"], "dipole_D": 1.7, "symmetry_number": 1}, "Mo(CH3CH(CH3)O)Br3": {"spin": "triplet", "other_spins_over_it_kJ_mol": {"singlet, as one determinant that mixes spins (⟨S²⟩ is 1.00 in ωB97M-V), so the pure spin's gap can be twice this": {"ωB97M-V": 33.6, "PW6B95-D3(BJ)": 31.0, "PBE0-D3(BJ)": 33.6, "r²SCAN-D4": 39.4}}, "reacting_bonds": ["Mo–O 1.82 Å, order 1.08"], "charges_e": ["Mo +0.58"], "dipole_D": 4.39, "symmetry_number": 1}, "HBr": {"spin": "singlet", "reacting_bonds": ["H–Br 1.42 Å, order 0.99"], "dipole_D": 0.95, "symmetry_number": 1}}, "reaction_enthalpy_at_298_K_kJ_mol": {"ωB97M-V": 3.7, "PW6B95-D3(BJ)": 13.7, "PBE0-D3(BJ)": 14.3, "r²SCAN-D4": 10.8, "range": "10.6 kJ/mol, 100% of their mean size", "signs": "agree"}, "of_which_zero_point_kJ_mol": -11.4, "reaction_entropy_at_298_K_J_mol_K": -12.5, "ωB97M-V_reaction_free_energy_at_1_bar_kJ_mol": {"100 °C": 8.8, "200 °C": 10.5, "300 °C": 12.2, "400 °C": 13.8}, "paths": [{"whole_spin": "triplet", "tries": 176, "path": "The lowest found. A lower one may exist.", "stages": [{"saddle_between": "the reactants' complex and the products' complex, by descents on the potential, whose saddle is like this one", "imaginary_mode_cm-1": "657i", "enthalpy_over_the_free_reactants_at_298_K_kJ_mol": {"ωB97M-V": -5.2, "PW6B95-D3(BJ)": 3.9, "PBE0-D3(BJ)": -4.3, "r²SCAN-D4": -6.4, "range": "10.3 kJ/mol, of values near zero", "signs": "differ"}, "of_which_zero_point_kJ_mol": -11.2, "entropy_at_298_K_J_mol_K": -169.9, "parting": ["Mo–Br 2.75 Å, order 0.52", "H–O 1.41 Å, order 0.20"], "forming": ["Mo–O 1.91 Å, order 0.80", "H–Br 1.56 Å, order 0.69"], "charge_on_the_first_reactants_atoms_e": -0.07, "spin_on_them": 1.95, "structure_Å": "Mo 0.00 0.00 0.00; Br -2.21 -0.78 0.38; Br -0.61 2.42 1.14; Br 1.64 -0.42 1.67; Br 0.66 -1.81 -1.47; C 1.23 2.77 -2.99; H 1.52 2.82 -4.05; H 0.53 3.59 -2.79; H 2.14 2.92 -2.38; C 0.60 1.42 -2.69; H 1.31 0.61 -2.87; C -0.69 1.16 -3.45; H -1.11 0.18 -3.18; H -0.49 1.16 -4.54; H -1.43 1.94 -3.24; O 0.30 1.39 -1.26; H -0.12 2.37 -0.34"}], "lowest_complexes_found": [{"what": "the reactants' complex", "enthalpy_over_the_free_reactants_at_298_K_kJ_mol": {"ωB97M-V": -80.6, "PW6B95-D3(BJ)": -72.4, "PBE0-D3(BJ)": -72.6, "r²SCAN-D4": -68.7, "range": "11.9 kJ/mol, 16% of their mean size", "signs": "agree"}, "entropy_at_298_K_J_mol_K": -165.4, "parting": ["Mo–Br 2.40 Å, order 1.05", "H–O 0.97 Å, order 0.94"], "forming": ["Mo–O 2.23 Å, order 0.25", "H–Br 2.72 Å, order 0.00"], "charge_on_the_first_reactants_atoms_e": -0.18, "spin_on_them": 1.96}]}], "rates": {"°C": [100, 200, 300, 400], "log10_rate_constant_cm3_per_molecule_and_s": {"ωB97M-V": [-14.6, -14.6, -14.6, -14.6], "PW6B95-D3(BJ)": [-15.9, -15.7, -15.5, -15.3], "PBE0-D3(BJ)": [-14.8, -14.8, -14.7, -14.7], "r²SCAN-D4": [-14.5, -14.5, -14.5, -14.5], "range": [1.4, 1.2, 1.0, 0.8]}, "ωB97M-V_log10_chance_per_collision": [-5.1, -5.2, -5.2, -5.2], "ωB97M-V_limited_at_300_°C_by": "a saddle", "ωB97M-V_tunnelling_factor_at_the_highest_saddle": [1.0, 1.0, 1.0, 1.0]}, "run_times": ["search over shapes, conformers and spins, with the learned potential OrbMol-v2, 4 runs (2 to 15 atoms): 14 to 46 s each on 4 vCPUs (AMD EPYC, Intel Xeon).", "ωB97X-D3(BJ) relaxations and vibrations, and single points in four functionals, in PySCF, 2 runs (5 to 15 atoms): 6,673 to 8,303 s each on 16 vCPUs (Intel Xeon).", "ωB97X-D3(BJ) relaxations and vibrations, and single points in four functionals, in PySCF, 2 runs (2 to 12 atoms): 10 to 201 s each on 4 vCPUs (AMD EPYC).", "search for a reaction's path, with the learned potential OrbMol-v2, 2 runs (17 atoms): 376 to 458 s each on 16 vCPUs (AMD EPYC).", "ωB97X-D3(BJ) saddle search and vibrations, and single points in four functionals, in PySCF (17 atoms): 4,727 s on 16 vCPUs (AMD EPYC).", "ωB97X-D3(BJ) relaxation of a complex, its vibrations, and single points in four functionals, in PySCF (17 atoms): 4,916 s on 16 vCPUs (AMD EPYC)."]}